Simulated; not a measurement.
{"series": "Thermal ALD on W(110) from WOF4", "what_changes": "the co-reactant", "about": "These values are gathered from the members' own records, and the series may have further members that aren't given here. A pair of members is compared in the methods that have both. The methods disagree on it if two put it in opposite orders, each by more than any stated margin, and it's otherwise too close to tell if one is within that margin. Signs are counted likewise. A percentage is null where the mean size is within the margin. Agreement between methods doesn't show that they're right.", "quantities": [{"quantity": "the lowest temperature at which the film grows, limited or not, in K", "methods_and_checks": ["Our own mean-field simulations of thermal ALD on one face of the film, every 25 °C from 50 to 650 °C, with rate constants from plane-wave DFT: rev-vdW-DF2's structures and vibrations, and each functional's single points. Doses are 10 Pa of the precursor for 2 s and 100 Pa of each co-reactant for 10 s. optB88-vdW is close kin to rev-vdW-DF2, and RPBE has no dispersion, which can give a molecule a false barrier to landing. The model has only the film's own surface and buries free carbon only where a quantity says so, so it can miss the decomposition that ends a real window. It assumes that by-products never return, so that an uphill cycle can run, that a dose of Si or B limits itself, and that just one layer of a compound film can react in a cycle, and mixes freely. It also assumes that H and a co-reactant's own species don't crowd the precursor's, though in DFT's layers they do. Many windows rest on that, so a note gives rev-vdW-DF2's value with shared crowding where it differs. Each cycle has its own list of steps, whose choice can change a carbon-bearing precursor's growth hundreds of times, and decide whether there is any. A full layer can jam, since a step's products need their whole size in it, which can give a false lack of growth. Growth can be very sensitive to those sizes: making one residue 7% smaller cut one cycle's a hundredfold, and giving fragments that differ only in H their own sizes, in place of one, moved some onsets by over 200 K, in several functionals alike. Growth counts as the film's where it's near its composition, the precursor doesn't go on depositing with its residues, and no one foreign solid stays favoured, with over one atom a nm² of its foreign elements on the face, through all the doses (in unlimited growth, the precursor's) of the last cycle, or of most of the last ones where they swing. One usually is after some dose, so a real film may be impure. Growth doesn't count as self-limited where a longer dose of the precursor, or of a co-reactant with Al or Zn, was found to raise the deposit steeply, to several layers. All four functionals put every checked deposition from a halide, a carbonyl or RuO4 too far uphill, by about half of its enthalpy's mean size, so a lack of growth, or etching, may be false even where they agree. This model missed our pass mark against published processes (70% of each outcome right, and temperatures within 50 K, better than guessing their median and 75% in order). So did an earlier version, whose cases guided its changes. It ran at its own doses, on flat faces, and is fitted to no case, but wasn't built blind to any. Growth counted, self-limited or not, at any temperature that the paper tried, unless one foreign solid stayed favoured. The figures are rev-vdW-DF2's. Its new cases are too few for a pass. Of 6 processes that grew the metal, it grew it in 3, but all of those are just old cases with one more dose. In 6 that grew an oxide or a nitride, it grew no metal, but nothing else either. For 7 precursors, its temperatures of decomposition were a mean 219 K from the published ones (42% of the absolute temperature; +162 K with its sign), or 120 K (23%; +40 K) if their carbon can become graphite, against 85 K for guessing their median. Many of the published ones are only upper bounds, and one is disputed. On the old cases, which are no test of the changes, it grew the metal in 19 of the 24 that did (RPBE in 4, and rev-vdW-DF2 in 2 if every adsorbate crowds every other), and wrongly in 3 of the 11 that didn't. It was off by 78 K (16%; +58 K) in 18 lowest reported temperatures of growth, against 47 K for guessing, and by 267 K (50%; +255 K) in 8 of decomposition, or 126 K (24%; +37 K) with graphite, against 86 K. Temperatures outside 50 to 650 °C count as those ends, and without graphite 9 of the 15 precursors didn't decompose below 650 °C. Most of the processes that grew the metal burn the ligands of Ru, Rh or Ir, and none confirms the model's growth from a chloride, or of a silicide or an aluminide. The model also missed our pass mark on published processes for Co, Cu, Ni, Pt, W and four nitrides, with no silicide or aluminide among them. They were listed beforehand, but the model was then changed after runs on closely related cycles, and a few weren't calculated. In rev-vdW-DF2 it grew the metal in 13 of 15 that did (7 if every adsorbate crowds every other, and 4 in RPBE), though two of those were only a Cu precursor's own decomposition. The count stayed at 13 until more of nitrogen's steps were added, which made it 14, but that came after these results had been seen, so the gain is no test. It grew the metal in just 2 of 12 more that had been set aside as poorer tests. It grew a conducting nitride in 2 of 10 that did, and only from 450 °C. Of 28 that gave an oxide, another nitride or nothing, it wrongly grew the conductor in 11 (4 with that crowding), and nothing in 14. With O₂ or O₃ as the only co-reactant, all 12 processes of Co, Cu, Ni and W really gave oxides, but it gave the metal in 7. It was off by a mean 122 K (23% of the absolute temperature; +89 K with its sign) in 11 lowest reported temperatures of growth, most of all on the nitrides, against 79 K for guessing their median. In 11 temperatures of decomposition, many only bounds and none on Cu or Ni, it was off by 264 K (51%; +264 K), or 135 K (26%; +84 K) with graphite, against 66 K. Those figures count as 650 °C the 2 that didn't grow below that, and the 7 that didn't decompose (1 with graphite)."], "members": [{"member": "(CH3)2NNH2", "note": "None up to 923 K in rev-vdW-DF2, r²SCAN+rVV10, optB88-vdW and RPBE. With shared crowding, 923 K. WO2F2 leaves as fast as its vapour pressure in the model allows at 200 to 250 °C in r²SCAN+rVV10; 175 to 200 °C in optB88-vdW. That rate is an upper bound, and the pressure can be several powers of ten off, so any etching, onset or end of growth there is unsure. Near or below the simulated amounts of O*, DFT's layers rebuild the face or react, so their saturation is unsure, and a real face may go on reacting."}, {"member": "(CH3)3CNH2", "note": "None up to 923 K in r²SCAN+rVV10 and RPBE. With shared crowding, none. At 650 °C rev-vdW-DF2 favours solid WC after (CH3)3CNH2, by 0.24 eV an atom. The model keeps such atoms on top, for another dose to remove, so a real film may be less pure, or that solid. WO2F2 leaves as fast as its vapour pressure in the model allows at 200 to 250 °C in r²SCAN+rVV10; 175 to 200 °C in optB88-vdW. That rate is an upper bound, and the pressure can be several powers of ten off, so any etching, onset or end of growth there is unsure. Up to 400 °C the film is etched as WO2F2 in only some functionals (400 °C in RPBE), so that may be their error. Near or below the simulated amounts of O*, DFT's layers rebuild the face or react, so their saturation is unsure, and a real face may go on reacting.", "rev-vdW-DF2": 923.0, "optB88-vdW": 898.0}, {"member": "Al(CH3)3", "note": "None up to 923 K in rev-vdW-DF2, r²SCAN+rVV10, optB88-vdW and RPBE. With shared crowding, 898 K. AlF or WO2F2 leaves as fast as its vapour pressure in the model allows at 200 to 250 and 450 °C in r²SCAN+rVV10; 175 to 200 °C in optB88-vdW. That rate is an upper bound, and the pressure can be several powers of ten off, so any etching, onset or end of growth there is unsure. Near or below the simulated amounts of O*, DFT's layers rebuild the face or react, so their saturation is unsure, and a real face may go on reacting."}, {"member": "AlH3(N(CH3)3)", "note": "None up to 923 K in rev-vdW-DF2, r²SCAN+rVV10, optB88-vdW and RPBE. With shared crowding, 473 K. AlF or AlF3 or WO2F2 leaves as fast as its vapour pressure in the model allows at 275 to 400 °C in rev-vdW-DF2; 200 to 250, 425 to 500, 550 and 625 °C in r²SCAN+rVV10; 175 to 200, 250 to 375 and 425 to 525 °C in optB88-vdW; 175 to 250 °C in RPBE. That rate is an upper bound, and the pressure can be several powers of ten off, so any etching, onset or end of growth there is unsure. At 375 to 400 °C in rev-vdW-DF2; 375 °C in optB88-vdW the cycles don't settle, but swing, and their mean is given. Such swings need the model's uniform layer, and may not be real. Near or below the simulated amounts of O*, DFT's layers rebuild the face or react, so their saturation is unsure, and a real face may go on reacting."}, {"member": "B2H6", "note": "With shared crowding, none. The cycles already deposit from 448 K in rev-vdW-DF2 (solid WB2), 498 K in r²SCAN+rVV10 (solid B2O3), 448 K in optB88-vdW (solid B6O) and 448 K in RPBE (solid WB), and only the favouring of that solid keeps this from counting. How much of it would form wasn't calculated. At 350 °C rev-vdW-DF2 favours solid B after B2H6, by 2.73 eV an atom. The model keeps such atoms on top, for another dose to remove, so a real film may be less pure, or that solid. WO2F2 leaves as fast as its vapour pressure in the model allows at 200 to 250 °C in r²SCAN+rVV10; 175 to 200 °C in optB88-vdW. That rate is an upper bound, and the pressure can be several powers of ten off, so any etching, onset or end of growth there is unsure. Near or below the simulated amounts of O*, DFT's layers rebuild the face or react, so their saturation is unsure, and a real face may go on reacting.", "rev-vdW-DF2": 573.0, "r²SCAN+rVV10": 598.0, "optB88-vdW": 548.0, "RPBE": 548.0}, {"member": "CH3CH(CH3)OH", "note": "None up to 923 K in r²SCAN+rVV10 and RPBE. With shared crowding, none. At 650 °C rev-vdW-DF2 favours solid WC after CH3CH(CH3)OH, by 0.23 eV an atom. The model keeps such atoms on top, for another dose to remove, so a real film may be less pure, or that solid. WO2F2 leaves as fast as its vapour pressure in the model allows at 200 to 250 °C in r²SCAN+rVV10; 175 to 200 °C in optB88-vdW. That rate is an upper bound, and the pressure can be several powers of ten off, so any etching, onset or end of growth there is unsure. Up to 400 °C the film is etched as WO2F2 in only some functionals (400 °C in RPBE), so that may be their error. Near or below the simulated amounts of O*, DFT's layers rebuild the face or react, so their saturation is unsure, and a real face may go on reacting.", "rev-vdW-DF2": 923.0, "optB88-vdW": 898.0}, {"member": "CH3CH2I and then H2", "note": "None up to 923 K in r²SCAN+rVV10 and RPBE. With shared crowding, 823 K. The cycles already deposit from 898 K in rev-vdW-DF2 (solid WC), 823 K in r²SCAN+rVV10 (solid WC) and 873 K in optB88-vdW (solid WC), and only the favouring of that solid keeps this from counting. How much of it would form wasn't calculated. WO2F2 leaves as fast as its vapour pressure in the model allows at 200 to 250 °C in r²SCAN+rVV10; 175 to 200 °C in optB88-vdW. That rate is an upper bound, and the pressure can be several powers of ten off, so any etching, onset or end of growth there is unsure. Near or below the simulated amounts of O*, DFT's layers rebuild the face or react, so their saturation is unsure, and a real face may go on reacting.", "rev-vdW-DF2": 923.0, "optB88-vdW": 898.0}, {"member": "CH3CH2OH", "note": "None up to 923 K in rev-vdW-DF2, r²SCAN+rVV10, optB88-vdW and RPBE. With shared crowding, 823 K. WO2F2 leaves as fast as its vapour pressure in the model allows at 200 to 250 °C in r²SCAN+rVV10; 175 to 200 °C in optB88-vdW. That rate is an upper bound, and the pressure can be several powers of ten off, so any etching, onset or end of growth there is unsure. Near or below the simulated amounts of O*, DFT's layers rebuild the face or react, so their saturation is unsure, and a real face may go on reacting."}, {"member": "CH3OH", "note": "None up to 923 K in rev-vdW-DF2, r²SCAN+rVV10, optB88-vdW and RPBE. WO2F2 leaves as fast as its vapour pressure in the model allows at 200 to 250 °C in r²SCAN+rVV10; 175 to 200 °C in optB88-vdW. That rate is an upper bound, and the pressure can be several powers of ten off, so any etching, onset or end of growth there is unsure. Near or below the simulated amounts of O*, DFT's layers rebuild the face or react, so their saturation is unsure, and a real face may go on reacting."}, {"member": "CO", "note": "None up to 923 K in r²SCAN+rVV10 and RPBE. The cycles already deposit from 823 K in rev-vdW-DF2 (solid WC), 898 K in r²SCAN+rVV10 (solid WC) and 773 K in optB88-vdW (solid C), and only the favouring of that solid keeps this from counting. How much of it would form wasn't calculated. WO2F2 leaves as fast as its vapour pressure in the model allows at 200 to 250 °C in r²SCAN+rVV10; 175 to 200 °C in optB88-vdW. That rate is an upper bound, and the pressure can be several powers of ten off, so any etching, onset or end of growth there is unsure. Near or below the simulated amounts of O*, DFT's layers rebuild the face or react, so their saturation is unsure, and a real face may go on reacting.", "rev-vdW-DF2": 898.0, "optB88-vdW": 848.0}, {"member": "H2", "note": "None up to 923 K in rev-vdW-DF2, r²SCAN+rVV10, optB88-vdW and RPBE. WO2F2 leaves as fast as its vapour pressure in the model allows at 200 to 250 °C in r²SCAN+rVV10; 175 to 200 °C in optB88-vdW. That rate is an upper bound, and the pressure can be several powers of ten off, so any etching, onset or end of growth there is unsure. Up to 400 °C the film is etched as WO2F2 in only some functionals (400 °C in RPBE), so that may be their error. Near or below the simulated amounts of O*, DFT's layers rebuild the face or react, so their saturation is unsure, and a real face may go on reacting."}, {"member": "H2O", "note": "None up to 923 K in rev-vdW-DF2, r²SCAN+rVV10, optB88-vdW and RPBE. WO2F2 leaves as fast as its vapour pressure in the model allows at 200 to 250 °C in r²SCAN+rVV10; 175 to 200 °C in optB88-vdW. That rate is an upper bound, and the pressure can be several powers of ten off, so any etching, onset or end of growth there is unsure. Near or below the simulated amounts of O*, DFT's layers rebuild the face or react, so their saturation is unsure, and a real face may go on reacting."}, {"member": "HCHO", "note": "None up to 923 K in rev-vdW-DF2, r²SCAN+rVV10, optB88-vdW and RPBE. WO2F2 leaves as fast as its vapour pressure in the model allows at 200 to 250 °C in r²SCAN+rVV10; 175 to 200 °C in optB88-vdW. That rate is an upper bound, and the pressure can be several powers of ten off, so any etching, onset or end of growth there is unsure. Near or below the simulated amounts of O*, DFT's layers rebuild the face or react, so their saturation is unsure, and a real face may go on reacting."}, {"member": "HCOOH", "note": "None up to 923 K in rev-vdW-DF2, r²SCAN+rVV10, optB88-vdW and RPBE. WO2F2 leaves as fast as its vapour pressure in the model allows at 200 to 250 °C in r²SCAN+rVV10; 175 to 200 °C in optB88-vdW. That rate is an upper bound, and the pressure can be several powers of ten off, so any etching, onset or end of growth there is unsure. Near or below the simulated amounts of O*, DFT's layers rebuild the face or react, so their saturation is unsure, and a real face may go on reacting."}, {"member": "HI and then H2", "note": "None up to 923 K in rev-vdW-DF2, r²SCAN+rVV10, optB88-vdW and RPBE. WO2F2 leaves as fast as its vapour pressure in the model allows at 200 to 250 °C in r²SCAN+rVV10; 175 to 200 °C in optB88-vdW. That rate is an upper bound, and the pressure can be several powers of ten off, so any etching, onset or end of growth there is unsure. Up to 400 °C the film is etched as WO2F2 in only some functionals (400 °C in RPBE), so that may be their error. Near or below the simulated amounts of O*, DFT's layers rebuild the face or react, so their saturation is unsure, and a real face may go on reacting."}, {"member": "N2H4", "note": "None up to 923 K in rev-vdW-DF2, r²SCAN+rVV10, optB88-vdW and RPBE. WO2F2 leaves as fast as its vapour pressure in the model allows at 200 to 250 °C in r²SCAN+rVV10; 175 to 200 °C in optB88-vdW. That rate is an upper bound, and the pressure can be several powers of ten off, so any etching, onset or end of growth there is unsure. Up to 400 °C the film is etched as WO2F2 in only some functionals (400 °C in RPBE), so that may be their error. Near or below the simulated amounts of NH*, N* and O*, DFT's layers rebuild the face or react, so their saturation is unsure, and a real face may go on reacting."}, {"member": "NH3", "note": "None up to 923 K in rev-vdW-DF2, r²SCAN+rVV10, optB88-vdW and RPBE. WO2F2 leaves as fast as its vapour pressure in the model allows at 200 to 250 °C in r²SCAN+rVV10; 175 to 200 °C in optB88-vdW. That rate is an upper bound, and the pressure can be several powers of ten off, so any etching, onset or end of growth there is unsure. Up to 400 °C the film is etched as WO2F2 in only some functionals (400 °C in RPBE), so that may be their error. Near or below the simulated amounts of NH*, N* and O*, DFT's layers rebuild the face or react, so their saturation is unsure, and a real face may go on reacting."}, {"member": "NH3 and then H2", "note": "None up to 923 K in rev-vdW-DF2, r²SCAN+rVV10, optB88-vdW and RPBE. WO2F2 leaves as fast as its vapour pressure in the model allows at 200 to 250 °C in r²SCAN+rVV10; 175 to 200 °C in optB88-vdW. That rate is an upper bound, and the pressure can be several powers of ten off, so any etching, onset or end of growth there is unsure. Up to 400 °C the film is etched as WO2F2 in only some functionals (400 °C in RPBE), so that may be their error. Near or below the simulated amounts of NH*, N* and O*, DFT's layers rebuild the face or react, so their saturation is unsure, and a real face may go on reacting."}, {"member": "Si2H6", "note": "With shared crowding, 848 K. The cycles already deposit from 398 K in rev-vdW-DF2 (solid WSi2), 498 K in r²SCAN+rVV10 (solid SiO2), 423 K in optB88-vdW (solid SiO2) and 398 K in RPBE (solid WSi2), and only the favouring of that solid keeps this from counting. How much of it would form wasn't calculated. At 300 °C rev-vdW-DF2 favours solid WSi2 after Si2H6, by 0.57 eV an atom. The model keeps such atoms on top, for another dose to remove, so a real film may be less pure, or that solid. SiO or WO2F2 leaves as fast as its vapour pressure in the model allows at 100 to 150 and 550 to 650 °C in rev-vdW-DF2; 200 to 275 °C in r²SCAN+rVV10; 150 to 225 and 550 to 650 °C in optB88-vdW; 425 to 500 °C in RPBE. That rate is an upper bound, and the pressure can be several powers of ten off, so any etching, onset or end of growth there is unsure. At 100 to 125 °C in rev-vdW-DF2 the cycles don't settle, but swing, and their mean is given. Such swings need the model's uniform layer, and may not be real. Near or below the simulated amounts of O*, DFT's layers rebuild the face or react, so their saturation is unsure, and a real face may go on reacting.", "rev-vdW-DF2": 448.0, "r²SCAN+rVV10": 548.0, "optB88-vdW": 498.0, "RPBE": 448.0}, {"member": "SiH(CH3)3", "note": "None up to 923 K in rev-vdW-DF2, r²SCAN+rVV10, optB88-vdW and RPBE. With shared crowding, 898 K. The cycles already deposit from 723 K in r²SCAN+rVV10 (solid WC), and only the favouring of that solid keeps this from counting. How much of it would form wasn't calculated. WO2F2 leaves as fast as its vapour pressure in the model allows at 200 to 250 °C in r²SCAN+rVV10; 175 to 200 °C in optB88-vdW. That rate is an upper bound, and the pressure can be several powers of ten off, so any etching, onset or end of growth there is unsure. Near or below the simulated amounts of O*, DFT's layers rebuild the face or react, so their saturation is unsure, and a real face may go on reacting."}, {"member": "SiH4", "note": "With shared crowding, 873 K. The cycles already deposit from 398 K in rev-vdW-DF2 (solid WSi2), 498 K in r²SCAN+rVV10 (solid SiO2), 423 K in optB88-vdW (solid SiO2) and 398 K in RPBE (solid WSi2), and only the favouring of that solid keeps this from counting. How much of it would form wasn't calculated. At 300 °C rev-vdW-DF2 favours solid WSi2 after SiH4, by 0.75 eV an atom. The model keeps such atoms on top, for another dose to remove, so a real film may be less pure, or that solid. SiO or WO2F2 leaves as fast as its vapour pressure in the model allows at 100 to 150 and 550 to 650 °C in rev-vdW-DF2; 200 to 275 °C in r²SCAN+rVV10; 150 to 225 and 550 to 650 °C in optB88-vdW. That rate is an upper bound, and the pressure can be several powers of ten off, so any etching, onset or end of growth there is unsure. At 100 to 125 °C in rev-vdW-DF2 the cycles don't settle, but swing, and their mean is given. Such swings need the model's uniform layer, and may not be real. Near or below the simulated amounts of O*, DFT's layers rebuild the face or react, so their saturation is unsure, and a real face may go on reacting.", "rev-vdW-DF2": 448.0, "r²SCAN+rVV10": 548.0, "optB88-vdW": 498.0, "RPBE": 448.0}, {"member": "Zn(C2H5)2", "note": "None up to 923 K in rev-vdW-DF2, r²SCAN+rVV10, optB88-vdW and RPBE. With shared crowding, 923 K. The cycles already deposit from 398 K in RPBE (solid WC), and only the favouring of that solid keeps this from counting. How much of it would form wasn't calculated. WO2F2 or Zn leaves as fast as its vapour pressure in the model allows at 100 °C in rev-vdW-DF2; 200 to 250 °C in r²SCAN+rVV10; 175 to 200 °C in optB88-vdW. That rate is an upper bound, and the pressure can be several powers of ten off, so any etching, onset or end of growth there is unsure. Near or below the simulated amounts of O*, DFT's layers rebuild the face or react, so their saturation is unsure, and a real face may go on reacting."}, {"member": "chd", "note": "None up to 923 K in r²SCAN+rVV10 and RPBE. The cycles already deposit from 898 K in rev-vdW-DF2 (solid WC) and 873 K in optB88-vdW (solid WC), and only the favouring of that solid keeps this from counting. How much of it would form wasn't calculated. WO2F2 leaves as fast as its vapour pressure in the model allows at 200 to 250 °C in r²SCAN+rVV10; 175 to 200 °C in optB88-vdW. That rate is an upper bound, and the pressure can be several powers of ten off, so any etching, onset or end of growth there is unsure. Up to 400 °C the film is etched as WO2F2 in only some functionals (400 °C in RPBE), so that may be their error. Near or below the simulated amounts of O*, DFT's layers rebuild the face or react, so their saturation is unsure, and a real face may go on reacting.", "rev-vdW-DF2": 923.0, "optB88-vdW": 898.0}], "agreement": {"margin": 25.0, "all methods but RPBE": {"on_each_member's_sign": {"agree": 8, "disagree": 0}, "on_each_pair's_order": {"agree": 17, "disagree": 0, "too_close_to_tell": 11}}, "all methods": {"on_each_member's_sign": {"agree": 8, "disagree": 0}, "on_each_pair's_order": {"agree": 17, "disagree": 0, "too_close_to_tell": 11}}, "optB88-vdW against rev-vdW-DF2": {"on_each_member's_sign": {"agree": 8, "disagree": 0}, "on_each_pair's_order": {"agree": 17, "disagree": 0, "too_close_to_tell": 11}, "mean_difference": -9.38, "mean_absolute_difference_as_percent_of_the_mean_size": 4.5, "mean_absolute_difference_in_changes_between_members_as_percent_of_their_mean_size": 15.9}, "r²SCAN+rVV10 against rev-vdW-DF2": {"on_each_member's_sign": {"agree": 3, "disagree": 0}, "on_each_pair's_order": {"agree": 2, "disagree": 0, "too_close_to_tell": 1}, "mean_difference": 75.0, "mean_absolute_difference_as_percent_of_the_mean_size": 15.3, "mean_absolute_difference_in_changes_between_members_as_percent_of_their_mean_size": 60.0}, "RPBE against rev-vdW-DF2": {"on_each_member's_sign": {"agree": 3, "disagree": 0}, "on_each_pair's_order": {"agree": 2, "disagree": 0, "too_close_to_tell": 1}, "mean_difference": -8.33, "mean_absolute_difference_as_percent_of_the_mean_size": 1.7, "mean_absolute_difference_in_changes_between_members_as_percent_of_their_mean_size": 20.0}}}, {"quantity": "the width of the film's window of self-limited growth up to 400 °C, in K (25 for each temperature in it)", "methods_and_checks": ["Our own mean-field simulations of thermal ALD on one face of the film, every 25 °C from 50 to 650 °C, with rate constants from plane-wave DFT: rev-vdW-DF2's structures and vibrations, and each functional's single points. Doses are 10 Pa of the precursor for 2 s and 100 Pa of each co-reactant for 10 s. optB88-vdW is close kin to rev-vdW-DF2, and RPBE has no dispersion, which can give a molecule a false barrier to landing. The model has only the film's own surface and buries free carbon only where a quantity says so, so it can miss the decomposition that ends a real window. It assumes that by-products never return, so that an uphill cycle can run, that a dose of Si or B limits itself, and that just one layer of a compound film can react in a cycle, and mixes freely. It also assumes that H and a co-reactant's own species don't crowd the precursor's, though in DFT's layers they do. Many windows rest on that, so a note gives rev-vdW-DF2's value with shared crowding where it differs. Each cycle has its own list of steps, whose choice can change a carbon-bearing precursor's growth hundreds of times, and decide whether there is any. A full layer can jam, since a step's products need their whole size in it, which can give a false lack of growth. Growth can be very sensitive to those sizes: making one residue 7% smaller cut one cycle's a hundredfold, and giving fragments that differ only in H their own sizes, in place of one, moved some onsets by over 200 K, in several functionals alike. Growth counts as the film's where it's near its composition, the precursor doesn't go on depositing with its residues, and no one foreign solid stays favoured, with over one atom a nm² of its foreign elements on the face, through all the doses (in unlimited growth, the precursor's) of the last cycle, or of most of the last ones where they swing. One usually is after some dose, so a real film may be impure. Growth doesn't count as self-limited where a longer dose of the precursor, or of a co-reactant with Al or Zn, was found to raise the deposit steeply, to several layers. All four functionals put every checked deposition from a halide, a carbonyl or RuO4 too far uphill, by about half of its enthalpy's mean size, so a lack of growth, or etching, may be false even where they agree. This model missed our pass mark against published processes (70% of each outcome right, and temperatures within 50 K, better than guessing their median and 75% in order). So did an earlier version, whose cases guided its changes. It ran at its own doses, on flat faces, and is fitted to no case, but wasn't built blind to any. Growth counted, self-limited or not, at any temperature that the paper tried, unless one foreign solid stayed favoured. The figures are rev-vdW-DF2's. Its new cases are too few for a pass. Of 6 processes that grew the metal, it grew it in 3, but all of those are just old cases with one more dose. In 6 that grew an oxide or a nitride, it grew no metal, but nothing else either. For 7 precursors, its temperatures of decomposition were a mean 219 K from the published ones (42% of the absolute temperature; +162 K with its sign), or 120 K (23%; +40 K) if their carbon can become graphite, against 85 K for guessing their median. Many of the published ones are only upper bounds, and one is disputed. On the old cases, which are no test of the changes, it grew the metal in 19 of the 24 that did (RPBE in 4, and rev-vdW-DF2 in 2 if every adsorbate crowds every other), and wrongly in 3 of the 11 that didn't. It was off by 78 K (16%; +58 K) in 18 lowest reported temperatures of growth, against 47 K for guessing, and by 267 K (50%; +255 K) in 8 of decomposition, or 126 K (24%; +37 K) with graphite, against 86 K. Temperatures outside 50 to 650 °C count as those ends, and without graphite 9 of the 15 precursors didn't decompose below 650 °C. Most of the processes that grew the metal burn the ligands of Ru, Rh or Ir, and none confirms the model's growth from a chloride, or of a silicide or an aluminide. The model also missed our pass mark on published processes for Co, Cu, Ni, Pt, W and four nitrides, with no silicide or aluminide among them. They were listed beforehand, but the model was then changed after runs on closely related cycles, and a few weren't calculated. In rev-vdW-DF2 it grew the metal in 13 of 15 that did (7 if every adsorbate crowds every other, and 4 in RPBE), though two of those were only a Cu precursor's own decomposition. The count stayed at 13 until more of nitrogen's steps were added, which made it 14, but that came after these results had been seen, so the gain is no test. It grew the metal in just 2 of 12 more that had been set aside as poorer tests. It grew a conducting nitride in 2 of 10 that did, and only from 450 °C. Of 28 that gave an oxide, another nitride or nothing, it wrongly grew the conductor in 11 (4 with that crowding), and nothing in 14. With O₂ or O₃ as the only co-reactant, all 12 processes of Co, Cu, Ni and W really gave oxides, but it gave the metal in 7. It was off by a mean 122 K (23% of the absolute temperature; +89 K with its sign) in 11 lowest reported temperatures of growth, most of all on the nitrides, against 79 K for guessing their median. In 11 temperatures of decomposition, many only bounds and none on Cu or Ni, it was off by 264 K (51%; +264 K), or 135 K (26%; +84 K) with graphite, against 66 K. Those figures count as 650 °C the 2 that didn't grow below that, and the 7 that didn't decompose (1 with graphite)."], "members": [{"member": "(CH3)2NNH2", "note": "WO2F2 leaves as fast as its vapour pressure in the model allows at 200 to 250 °C in r²SCAN+rVV10; 175 to 200 °C in optB88-vdW. That rate is an upper bound, and the pressure can be several powers of ten off, so any etching, onset or end of growth there is unsure. Near or below the simulated amounts of O*, DFT's layers rebuild the face or react, so their saturation is unsure, and a real face may go on reacting.", "rev-vdW-DF2": 0.0, "r²SCAN+rVV10": 0.0, "optB88-vdW": 0.0, "RPBE": 0.0}, {"member": "(CH3)3CNH2", "note": "WO2F2 leaves as fast as its vapour pressure in the model allows at 200 to 250 °C in r²SCAN+rVV10; 175 to 200 °C in optB88-vdW. That rate is an upper bound, and the pressure can be several powers of ten off, so any etching, onset or end of growth there is unsure. Up to 400 °C the film is etched as WO2F2 in only some functionals (400 °C in RPBE), so that may be their error. Near or below the simulated amounts of O*, DFT's layers rebuild the face or react, so their saturation is unsure, and a real face may go on reacting.", "rev-vdW-DF2": 0.0, "r²SCAN+rVV10": 0.0, "optB88-vdW": 0.0, "RPBE": 0.0}, {"member": "Al(CH3)3", "note": "AlF or WO2F2 leaves as fast as its vapour pressure in the model allows at 200 to 250 and 450 °C in r²SCAN+rVV10; 175 to 200 °C in optB88-vdW. That rate is an upper bound, and the pressure can be several powers of ten off, so any etching, onset or end of growth there is unsure. Near or below the simulated amounts of O*, DFT's layers rebuild the face or react, so their saturation is unsure, and a real face may go on reacting.", "rev-vdW-DF2": 0.0, "r²SCAN+rVV10": 0.0, "optB88-vdW": 0.0, "RPBE": 0.0}, {"member": "AlH3(N(CH3)3)", "note": "With shared crowding, 100 K. AlF or AlF3 or WO2F2 leaves as fast as its vapour pressure in the model allows at 275 to 400 °C in rev-vdW-DF2; 200 to 250, 425 to 500, 550 and 625 °C in r²SCAN+rVV10; 175 to 200, 250 to 375 and 425 to 525 °C in optB88-vdW; 175 to 250 °C in RPBE. That rate is an upper bound, and the pressure can be several powers of ten off, so any etching, onset or end of growth there is unsure. At 375 to 400 °C in rev-vdW-DF2; 375 °C in optB88-vdW the cycles don't settle, but swing, and their mean is given. Such swings need the model's uniform layer, and may not be real. Near or below the simulated amounts of O*, DFT's layers rebuild the face or react, so their saturation is unsure, and a real face may go on reacting.", "rev-vdW-DF2": 0.0, "r²SCAN+rVV10": 0.0, "optB88-vdW": 0.0, "RPBE": 0.0}, {"member": "B2H6", "note": "With shared crowding, 0 K. At 350 °C rev-vdW-DF2 favours solid B after B2H6, by 2.73 eV an atom. The model keeps such atoms on top, for another dose to remove, so a real film may be less pure, or that solid. WO2F2 leaves as fast as its vapour pressure in the model allows at 200 to 250 °C in r²SCAN+rVV10; 175 to 200 °C in optB88-vdW. That rate is an upper bound, and the pressure can be several powers of ten off, so any etching, onset or end of growth there is unsure. Near or below the simulated amounts of O*, DFT's layers rebuild the face or react, so their saturation is unsure, and a real face may go on reacting.", "rev-vdW-DF2": 125.0, "r²SCAN+rVV10": 100.0, "optB88-vdW": 150.0, "RPBE": 150.0}, {"member": "CH3CH(CH3)OH", "note": "WO2F2 leaves as fast as its vapour pressure in the model allows at 200 to 250 °C in r²SCAN+rVV10; 175 to 200 °C in optB88-vdW. That rate is an upper bound, and the pressure can be several powers of ten off, so any etching, onset or end of growth there is unsure. Up to 400 °C the film is etched as WO2F2 in only some functionals (400 °C in RPBE), so that may be their error. Near or below the simulated amounts of O*, DFT's layers rebuild the face or react, so their saturation is unsure, and a real face may go on reacting.", "rev-vdW-DF2": 0.0, "r²SCAN+rVV10": 0.0, "optB88-vdW": 0.0, "RPBE": 0.0}, {"member": "CH3CH2I and then H2", "note": "WO2F2 leaves as fast as its vapour pressure in the model allows at 200 to 250 °C in r²SCAN+rVV10; 175 to 200 °C in optB88-vdW. That rate is an upper bound, and the pressure can be several powers of ten off, so any etching, onset or end of growth there is unsure. Near or below the simulated amounts of O*, DFT's layers rebuild the face or react, so their saturation is unsure, and a real face may go on reacting.", "rev-vdW-DF2": 0.0, "r²SCAN+rVV10": 0.0, "optB88-vdW": 0.0, "RPBE": 0.0}, {"member": "CH3CH2OH", "note": "WO2F2 leaves as fast as its vapour pressure in the model allows at 200 to 250 °C in r²SCAN+rVV10; 175 to 200 °C in optB88-vdW. That rate is an upper bound, and the pressure can be several powers of ten off, so any etching, onset or end of growth there is unsure. Near or below the simulated amounts of O*, DFT's layers rebuild the face or react, so their saturation is unsure, and a real face may go on reacting.", "rev-vdW-DF2": 0.0, "r²SCAN+rVV10": 0.0, "optB88-vdW": 0.0, "RPBE": 0.0}, {"member": "CH3OH", "note": "WO2F2 leaves as fast as its vapour pressure in the model allows at 200 to 250 °C in r²SCAN+rVV10; 175 to 200 °C in optB88-vdW. That rate is an upper bound, and the pressure can be several powers of ten off, so any etching, onset or end of growth there is unsure. Near or below the simulated amounts of O*, DFT's layers rebuild the face or react, so their saturation is unsure, and a real face may go on reacting.", "rev-vdW-DF2": 0.0, "r²SCAN+rVV10": 0.0, "optB88-vdW": 0.0, "RPBE": 0.0}, {"member": "CO", "note": "WO2F2 leaves as fast as its vapour pressure in the model allows at 200 to 250 °C in r²SCAN+rVV10; 175 to 200 °C in optB88-vdW. That rate is an upper bound, and the pressure can be several powers of ten off, so any etching, onset or end of growth there is unsure. Near or below the simulated amounts of O*, DFT's layers rebuild the face or react, so their saturation is unsure, and a real face may go on reacting.", "rev-vdW-DF2": 0.0, "r²SCAN+rVV10": 0.0, "optB88-vdW": 0.0, "RPBE": 0.0}, {"member": "H2", "note": "WO2F2 leaves as fast as its vapour pressure in the model allows at 200 to 250 °C in r²SCAN+rVV10; 175 to 200 °C in optB88-vdW. That rate is an upper bound, and the pressure can be several powers of ten off, so any etching, onset or end of growth there is unsure. Up to 400 °C the film is etched as WO2F2 in only some functionals (400 °C in RPBE), so that may be their error. Near or below the simulated amounts of O*, DFT's layers rebuild the face or react, so their saturation is unsure, and a real face may go on reacting.", "rev-vdW-DF2": 0.0, "r²SCAN+rVV10": 0.0, "optB88-vdW": 0.0, "RPBE": 0.0}, {"member": "H2O", "note": "WO2F2 leaves as fast as its vapour pressure in the model allows at 200 to 250 °C in r²SCAN+rVV10; 175 to 200 °C in optB88-vdW. That rate is an upper bound, and the pressure can be several powers of ten off, so any etching, onset or end of growth there is unsure. Near or below the simulated amounts of O*, DFT's layers rebuild the face or react, so their saturation is unsure, and a real face may go on reacting.", "rev-vdW-DF2": 0.0, "r²SCAN+rVV10": 0.0, "optB88-vdW": 0.0, "RPBE": 0.0}, {"member": "HCHO", "note": "WO2F2 leaves as fast as its vapour pressure in the model allows at 200 to 250 °C in r²SCAN+rVV10; 175 to 200 °C in optB88-vdW. That rate is an upper bound, and the pressure can be several powers of ten off, so any etching, onset or end of growth there is unsure. Near or below the simulated amounts of O*, DFT's layers rebuild the face or react, so their saturation is unsure, and a real face may go on reacting.", "rev-vdW-DF2": 0.0, "r²SCAN+rVV10": 0.0, "optB88-vdW": 0.0, "RPBE": 0.0}, {"member": "HCOOH", "note": "WO2F2 leaves as fast as its vapour pressure in the model allows at 200 to 250 °C in r²SCAN+rVV10; 175 to 200 °C in optB88-vdW. That rate is an upper bound, and the pressure can be several powers of ten off, so any etching, onset or end of growth there is unsure. Near or below the simulated amounts of O*, DFT's layers rebuild the face or react, so their saturation is unsure, and a real face may go on reacting.", "rev-vdW-DF2": 0.0, "r²SCAN+rVV10": 0.0, "optB88-vdW": 0.0, "RPBE": 0.0}, {"member": "HI and then H2", "note": "WO2F2 leaves as fast as its vapour pressure in the model allows at 200 to 250 °C in r²SCAN+rVV10; 175 to 200 °C in optB88-vdW. That rate is an upper bound, and the pressure can be several powers of ten off, so any etching, onset or end of growth there is unsure. Up to 400 °C the film is etched as WO2F2 in only some functionals (400 °C in RPBE), so that may be their error. Near or below the simulated amounts of O*, DFT's layers rebuild the face or react, so their saturation is unsure, and a real face may go on reacting.", "rev-vdW-DF2": 0.0, "r²SCAN+rVV10": 0.0, "optB88-vdW": 0.0, "RPBE": 0.0}, {"member": "N2H4", "note": "WO2F2 leaves as fast as its vapour pressure in the model allows at 200 to 250 °C in r²SCAN+rVV10; 175 to 200 °C in optB88-vdW. That rate is an upper bound, and the pressure can be several powers of ten off, so any etching, onset or end of growth there is unsure. Up to 400 °C the film is etched as WO2F2 in only some functionals (400 °C in RPBE), so that may be their error. Near or below the simulated amounts of NH*, N* and O*, DFT's layers rebuild the face or react, so their saturation is unsure, and a real face may go on reacting.", "rev-vdW-DF2": 0.0, "r²SCAN+rVV10": 0.0, "optB88-vdW": 0.0, "RPBE": 0.0}, {"member": "NH3", "note": "WO2F2 leaves as fast as its vapour pressure in the model allows at 200 to 250 °C in r²SCAN+rVV10; 175 to 200 °C in optB88-vdW. That rate is an upper bound, and the pressure can be several powers of ten off, so any etching, onset or end of growth there is unsure. Up to 400 °C the film is etched as WO2F2 in only some functionals (400 °C in RPBE), so that may be their error. Near or below the simulated amounts of NH*, N* and O*, DFT's layers rebuild the face or react, so their saturation is unsure, and a real face may go on reacting.", "rev-vdW-DF2": 0.0, "r²SCAN+rVV10": 0.0, "optB88-vdW": 0.0, "RPBE": 0.0}, {"member": "NH3 and then H2", "note": "WO2F2 leaves as fast as its vapour pressure in the model allows at 200 to 250 °C in r²SCAN+rVV10; 175 to 200 °C in optB88-vdW. That rate is an upper bound, and the pressure can be several powers of ten off, so any etching, onset or end of growth there is unsure. Up to 400 °C the film is etched as WO2F2 in only some functionals (400 °C in RPBE), so that may be their error. Near or below the simulated amounts of NH*, N* and O*, DFT's layers rebuild the face or react, so their saturation is unsure, and a real face may go on reacting.", "rev-vdW-DF2": 0.0, "r²SCAN+rVV10": 0.0, "optB88-vdW": 0.0, "RPBE": 0.0}, {"member": "Si2H6", "note": "With shared crowding, 0 K. At 300 °C rev-vdW-DF2 favours solid WSi2 after Si2H6, by 0.57 eV an atom. The model keeps such atoms on top, for another dose to remove, so a real film may be less pure, or that solid. SiO or WO2F2 leaves as fast as its vapour pressure in the model allows at 100 to 150 and 550 to 650 °C in rev-vdW-DF2; 200 to 275 °C in r²SCAN+rVV10; 150 to 225 and 550 to 650 °C in optB88-vdW; 425 to 500 °C in RPBE. That rate is an upper bound, and the pressure can be several powers of ten off, so any etching, onset or end of growth there is unsure. At 100 to 125 °C in rev-vdW-DF2 the cycles don't settle, but swing, and their mean is given. Such swings need the model's uniform layer, and may not be real. Near or below the simulated amounts of O*, DFT's layers rebuild the face or react, so their saturation is unsure, and a real face may go on reacting.", "rev-vdW-DF2": 250.0, "r²SCAN+rVV10": 150.0, "optB88-vdW": 200.0, "RPBE": 250.0}, {"member": "SiH(CH3)3", "note": "WO2F2 leaves as fast as its vapour pressure in the model allows at 200 to 250 °C in r²SCAN+rVV10; 175 to 200 °C in optB88-vdW. That rate is an upper bound, and the pressure can be several powers of ten off, so any etching, onset or end of growth there is unsure. Near or below the simulated amounts of O*, DFT's layers rebuild the face or react, so their saturation is unsure, and a real face may go on reacting.", "rev-vdW-DF2": 0.0, "r²SCAN+rVV10": 0.0, "optB88-vdW": 0.0, "RPBE": 0.0}, {"member": "SiH4", "note": "With shared crowding, 0 K. At 300 °C rev-vdW-DF2 favours solid WSi2 after SiH4, by 0.75 eV an atom. The model keeps such atoms on top, for another dose to remove, so a real film may be less pure, or that solid. SiO or WO2F2 leaves as fast as its vapour pressure in the model allows at 100 to 150 and 550 to 650 °C in rev-vdW-DF2; 200 to 275 °C in r²SCAN+rVV10; 150 to 225 and 550 to 650 °C in optB88-vdW. That rate is an upper bound, and the pressure can be several powers of ten off, so any etching, onset or end of growth there is unsure. At 100 to 125 °C in rev-vdW-DF2 the cycles don't settle, but swing, and their mean is given. Such swings need the model's uniform layer, and may not be real. Near or below the simulated amounts of O*, DFT's layers rebuild the face or react, so their saturation is unsure, and a real face may go on reacting.", "rev-vdW-DF2": 250.0, "r²SCAN+rVV10": 150.0, "optB88-vdW": 200.0, "RPBE": 250.0}, {"member": "Zn(C2H5)2", "note": "WO2F2 or Zn leaves as fast as its vapour pressure in the model allows at 100 °C in rev-vdW-DF2; 200 to 250 °C in r²SCAN+rVV10; 175 to 200 °C in optB88-vdW. That rate is an upper bound, and the pressure can be several powers of ten off, so any etching, onset or end of growth there is unsure. Near or below the simulated amounts of O*, DFT's layers rebuild the face or react, so their saturation is unsure, and a real face may go on reacting.", "rev-vdW-DF2": 0.0, "r²SCAN+rVV10": 0.0, "optB88-vdW": 0.0, "RPBE": 0.0}, {"member": "chd", "note": "WO2F2 leaves as fast as its vapour pressure in the model allows at 200 to 250 °C in r²SCAN+rVV10; 175 to 200 °C in optB88-vdW. That rate is an upper bound, and the pressure can be several powers of ten off, so any etching, onset or end of growth there is unsure. Up to 400 °C the film is etched as WO2F2 in only some functionals (400 °C in RPBE), so that may be their error. Near or below the simulated amounts of O*, DFT's layers rebuild the face or react, so their saturation is unsure, and a real face may go on reacting.", "rev-vdW-DF2": 0.0, "r²SCAN+rVV10": 0.0, "optB88-vdW": 0.0, "RPBE": 0.0}], "agreement": {"margin": 25.0, "all methods but RPBE": {"on_each_member's_sign": {"agree": 3, "disagree": 0, "too_close_to_tell": 20}, "on_each_pair's_order": {"agree": 62, "disagree": 0, "too_close_to_tell": 191}}, "all methods": {"on_each_member's_sign": {"agree": 3, "disagree": 0, "too_close_to_tell": 20}, "on_each_pair's_order": {"agree": 62, "disagree": 0, "too_close_to_tell": 191}}, "r²SCAN+rVV10 against rev-vdW-DF2": {"on_each_member's_sign": {"agree": 3, "disagree": 0, "too_close_to_tell": 20}, "on_each_pair's_order": {"agree": 62, "disagree": 0, "too_close_to_tell": 191}, "mean_difference": -9.78, "mean_absolute_difference_as_percent_of_the_mean_size": 36.0, "mean_absolute_difference_in_changes_between_members_as_percent_of_their_mean_size": 36.5}, "optB88-vdW against rev-vdW-DF2": {"on_each_member's_sign": {"agree": 3, "disagree": 0, "too_close_to_tell": 20}, "on_each_pair's_order": {"agree": 62, "disagree": 0, "too_close_to_tell": 191}, "mean_difference": -3.26, "mean_absolute_difference_as_percent_of_the_mean_size": 20.0, "mean_absolute_difference_in_changes_between_members_as_percent_of_their_mean_size": 20.8}, "RPBE against rev-vdW-DF2": {"on_each_member's_sign": {"agree": 3, "disagree": 0, "too_close_to_tell": 20}, "on_each_pair's_order": {"agree": 62, "disagree": 0, "too_close_to_tell": 191}, "mean_difference": 1.09, "mean_absolute_difference_as_percent_of_the_mean_size": 4.0, "mean_absolute_difference_in_changes_between_members_as_percent_of_their_mean_size": 4.3}}}]}